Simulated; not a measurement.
{"material": "Pnnm PtO₂(010) on R-3c LaAlO₃(10-14)", "family": "junctions of semiconductors and insulators", "design": {"substrate": "LaAlO3", "film": "PtO2", "fit": 1}, "method": "One abrupt interface between two stoichiometric slabs in vacuum, at 0 K, with the film strained to the substrate. Indices are on the axes of each space group's standard setting. Each crystal was relaxed beforehand in r²SCAN+rVV10 in VASP. The learned potential PET-MAD ranked its faces and endings, and with D3 chose the arrangement, and but for magnetic metals and some other magnets set the film's thinning and inner displacements and each slab's far face, which DFT holds as they are. r²SCAN+rVV10 in our DFT code (PAW, 480 eV, dipole correction) relaxed up to 6 Å on each side of the interface, and the same atoms of each slab alone, for up to three pairs of endings. The values are those of the pair with the highest work of separation less the cost of its two cuts, which is the potential's less what the bare slabs gain in DFT. Band edges are those of the unstrained bulk crystals in HSE06, plus any spin–orbit shift from r²SCAN in VASP, lined up by the atoms' potentials in each slab's middle, and followed to the interface along any field there.", "check_against_measurements": {"summary": "The valence offsets were compared with published measurements on 103 pairs, whatever face was measured, and the conduction offsets on 40, many of them derived from measured gaps. They were 0.91 and 0.93 eV off (root mean square). Half of the valence offsets were within 0.38 eV, but 19 missed by over 1 eV, and the worst by 3.9 eV. Sorted afterwards, those with a face that is said to be made neutral by a partly filled plane, or with a warning of a field, did no better than predicting no change, and those with a gap of over 6 eV were about 1.2 eV off. The work and the dipole are unchecked. About a fifth of the library was added after this comparison: most of its magnets, ordered alloys and semimetals, every crystal of over 24 atoms, and those with Pr, Nd or a noble gas.", "properties": {"valence offset": {"bar": "missed, with a mean error in a change of 0.92 eV, against a bar of 0.35 and 1.76 for predicting no change", "least_change_taken_as_resolved": "0.95 eV"}, "conduction offset": {"bar": "missed, with a mean error in a change of 0.70 eV, against a bar of 0.35 and 1.42 for predicting no change", "least_change_taken_as_resolved": "0.95 eV"}}}, "warnings": ["Nothing tests how far the two crystals would react in time, or whether this interface could be grown. Other faces, endings or oxygen contents can give very different values."], "caution": "Some of these results are doubtful; see the notes after them.", "substrate": {"formula": "LaAlO3", "space_group": "R-3c", "lattice_lengths_A": [5.35, 5.35, 13.066], "face": "(10-14)", "cells_in_the_ending": 1, "outer_planes_before_relaxing": "O₂, La₂Al₂O₂ at 1.3 Å, O₄ at 2.6 Å (the cut goes through a plane of O₄, and leaves it partly filled, with O₂)", "on_the_relaxed_bare_face": "each element's outermost atom lies at a depth of 0.0 Å for O, 0.9 Å for La and 1.1 Å for Al", "hse06_gap_eV": 5.24, "r2scan_rvv10_gap_without_spin_orbit_coupling_eV": 4.34, "spin_orbit_coupling_included": true, "bare_ionisation_energy_eV": 7.55, "bare_electron_affinity_eV": 2.3}, "film": {"formula": "PtO2", "space_group": "Pnnm", "lattice_lengths_A": [4.501, 4.525, 3.154], "face": "(010)", "cells_in_the_ending": 1, "outer_planes_before_relaxing": "O, Pt at 1.1 Å, O₂ at 2.2 Å (the cut goes through a plane of O₂, and leaves it partly filled, with O)", "on_the_relaxed_bare_face": "each element's outermost atom lies at a depth of 0.0 Å for O and 1.1 Å for Pt", "note": "The lattice lengths are the unstrained crystal's, and the bare levels the strained film's.", "hse06_gap_eV": 2.11, "r2scan_rvv10_gap_without_spin_orbit_coupling_eV": 0.87, "spin_orbit_coupling_included": true, "bare_ionisation_energy_eV": 8.58, "bare_electron_affinity_eV": 6.46}, "fit": "3 cells of PtO₂(010) on 1 of LaAlO₃(10-14), with [101] along [1-210], in 40.4 Å² and 160 atoms; the film is strained by −2.1% and −3.0% in the plane and +3.4% along its normal", "values": {"valence_offset_eV": 1.36, "conduction_offset_eV": -1.77, "work_of_separation_J_per_m2": 2.82, "shortest_distance_across_A": 1.9, "interface_dipole_eV": 2.39, "alignment": "straddling (type I), with the lower conduction edge in PtO₂ and the higher valence edge in PtO₂"}, "standard_errors": {"work_of_separation_J_per_m2": 0.04, "valence_offset_eV": 0.02, "conduction_offset_eV": 0.02, "interface_dipole_eV": 0.03}, "definitions": {"valence_offset_eV": "The film's valence edge less the substrate's.", "conduction_offset_eV": "The film's conduction edge less the substrate's.", "work_of_separation_J_per_m2": "The energy to part the interface into two relaxed slabs, with the film still strained.", "shortest_distance_across_A": "The shortest distance between an atom of the substrate and one of the film.", "interface_dipole_eV": "How far joining raises the film's levels against the substrate's, from where a common vacuum level puts them.", "standard_errors": "Rough allowances for tied endings, a field in a slab, charge in r²SCAN's bands or a semimetal's gap on the k-mesh. They aren't statistical, and leave out the method's own error."}, "search": ["the learned potential PET-MAD, with D3's dispersion, relaxed 64 placings of 3 pairs of endings, and has a work of separation of 2.79 J/m² for this one", "LaAlO₃ ends, before relaxing and in one cell of its face, in O₂, La₂Al₂O₂ at 1.3 Å, O₄ at 2.6 Å (the cut goes through a plane of O₄, and leaves it partly filled, with O₂)", "PtO₂ ends, before relaxing and in one cell of its face, in O, Pt at 1.1 Å, O₂ at 2.2 Å (the cut goes through a plane of O₂, and leaves it partly filled, with O)"], "other_endings": ["in the same DFT with LaAlO₃ ending in O₂, La₂Al₂O₂ at 1.4 Å, O₄ at 2.7 Å (the cut goes through a plane of O₄, and leaves it partly filled, with O₂), which ranks 0.03 J/m² behind: valence offset +1.40 eV, conduction offset −1.73 eV, dipole +2.32 eV and work of separation 2.90 J/m², with a bare ionisation energy of 7.66 eV for LaAlO₃ and O–Al nearest across (its joined cell's furthest atom, of O, moved 0.71 Å; less sure, for next to no gap in the joined cell and states deep in a bare slab's gap)", "in the same DFT with LaAlO₃ ending in O₂, La₂Al₂O₂ at 1.4 Å, O₄ at 2.7 Å (the cut goes through a plane of O₄, and leaves it partly filled, with O₂), which ranks 0.08 J/m² behind: valence offset +1.39 eV, conduction offset −1.74 eV, dipole +2.32 eV and work of separation 2.90 J/m², with a bare ionisation energy of 7.65 eV for LaAlO₃ and O–Al nearest across (its joined cell's furthest atom, of O, moved 2.36 Å; less sure, for next to no gap in the joined cell, states deep in a bare slab's gap, a rearranged joined cell and a rearranged bare slab)", "another pair of endings ties with the first, in this ranking or in the potential's alone, so its values could have come first"], "bonding": "shortest distance across 1.90 Å (O–Al, the film's atom first); contacts within 1.17 times their covalent radii and 0.7 Å of both atoms' shortest: O–Al 4.9 per nm² at 1.90–1.92 Å, Pt–O 7.4 per nm² at 2.02–2.36 Å, O–La 4.9 per nm² at 2.21–2.60 Å", "structure": {"cell_A": [[5.35, 0.0, 0.0], [0.0, 7.558, 0.0], [0.0, 0.0, 56.0]], "symbols": "O O La La Al Al O O O O O O La La Al Al O O O O O O La La Al Al O O O O O O La La Al Al O O O O O O La La Al Al O O O O O O La La Al Al O O O O O O La La Al Al O O O O O Pt O O Pt O O Pt O O Pt O O Pt O O Pt O O Pt O O Pt O O Pt O O Pt O O Pt O O Pt O O Pt O O Pt O O Pt O O Pt O O Pt O O Pt O O Pt O O Pt O O Pt O O Pt O O Pt O O Pt O O Pt O O Pt O O Pt O O Pt O O Pt O O Pt O", "substrate_atoms": 70, "positions_from_the_learned_potential_A": [[1.68, 3.75, 7.08], [3.67, 7.53, 7.08], [2.67, 1.84, 8.03], [2.68, 5.62, 8.03], [5.14, 7.52, 8.17], [0.21, 3.74, 8.17], [0.04, 1.84, 8.05], [5.31, 5.63, 8.05], [3.91, 3.7, 9.18], [1.44, 7.48, 9.19], [4.16, 0.0, 9.68], [1.19, 3.78, 9.68], [5.34, 5.63, 10.79], [0.01, 1.85, 10.79], [2.68, 3.74, 10.76], [2.67, 7.52, 10.77], [2.75, 5.63, 10.76], [2.6, 1.85, 10.76], [1.22, 7.45, 11.98], [4.13, 3.67, 11.98], [1.47, 3.82, 12.25], [3.88, 0.04, 12.25], [2.67, 1.86, 13.44], [2.67, 5.64, 13.44], [5.35, 7.53, 13.44], [5.35, 3.75, 13.44], [0.15, 1.86, 13.44], [5.2, 5.64, 13.44], [3.94, 3.65, 14.7], [1.41, 7.43, 14.7], [4.09, 0.08, 14.85], [1.26, 3.86, 14.85], [5.35, 5.65, 16.11], [5.35, 1.87, 16.11], [2.67, 3.76, 16.11], [2.67, 7.54, 16.11], [2.83, 5.65, 16.11], [2.52, 1.87, 16.11], [1.26, 7.43, 17.37], [4.09, 3.65, 17.37], [1.41, 3.87, 17.52], [3.94, 0.09, 17.52], [2.67, 1.88, 18.78], [2.67, 5.65, 18.78], [5.35, 7.54, 18.78], [5.35, 3.76, 18.78], [0.15, 1.88, 18.78], [5.2, 5.65, 18.78], [3.92, 3.65, 20.01], [1.42, 7.5, 20.02], [4.09, 0.09, 20.19], [1.26, 3.82, 20.19], [0.0, 5.68, 21.45], [0.0, 1.88, 21.45], [2.68, 3.78, 21.43], [2.68, 7.53, 21.44], [2.77, 5.66, 21.29], [2.6, 1.88, 21.49], [1.27, 7.37, 22.68], [4.1, 3.87, 22.67], [1.41, 3.93, 22.89], [3.96, 7.47, 22.91], [2.64, 1.88, 24.07], [2.69, 5.67, 23.98], [0.08, 0.04, 24.24], [5.29, 3.73, 24.13], [0.11, 1.87, 23.78], [0.01, 5.67, 24.45], [3.81, 3.46, 25.24], [1.64, 0.19, 25.28], [1.3, 1.02, 48.92], [1.92, 2.47, 47.77], [0.63, 1.49, 46.6], [3.32, 1.48, 46.71], [4.65, 2.43, 45.49], [0.66, 3.36, 44.35], [1.57, 0.83, 44.29], [1.97, 2.44, 43.17], [0.58, 1.53, 42.05], [3.25, 1.53, 41.95], [4.64, 2.43, 40.83], [0.68, 3.34, 39.71], [1.57, 0.82, 39.6], [1.97, 2.44, 38.49], [0.58, 1.53, 37.37], [3.25, 1.53, 37.27], [4.64, 2.43, 36.15], [0.68, 3.34, 35.03], [1.57, 0.82, 34.92], [1.97, 2.44, 33.81], [0.58, 1.53, 32.69], [3.25, 1.53, 32.59], [4.63, 2.44, 31.47], [0.66, 3.35, 30.35], [1.57, 0.85, 30.29], [1.96, 2.44, 29.13], [0.58, 1.5, 28.02], [3.21, 1.59, 27.82], [4.68, 2.44, 26.75], [0.91, 3.32, 25.73], [3.08, 3.54, 48.92], [3.7, 4.99, 47.77], [2.41, 4.01, 46.6], [5.1, 4.0, 46.71], [1.08, 4.95, 45.49], [2.44, 5.88, 44.35], [3.35, 3.34, 44.29], [3.75, 4.95, 43.17], [2.36, 4.05, 42.05], [5.04, 4.05, 41.95], [1.08, 4.95, 40.83], [2.46, 5.86, 39.71], [3.36, 3.34, 39.6], [3.75, 4.95, 38.49], [2.36, 4.05, 37.37], [5.04, 4.05, 37.27], [1.08, 4.95, 36.15], [2.46, 5.86, 35.03], [3.36, 3.34, 34.92], [3.75, 4.95, 33.81], [2.36, 4.05, 32.69], [5.04, 4.05, 32.59], [1.07, 4.96, 31.48], [2.47, 5.87, 30.37], [3.33, 3.35, 30.27], [3.75, 4.96, 29.15], [2.37, 4.02, 28.02], [5.0, 4.03, 27.9], [1.09, 4.96, 26.89], [2.8, 5.6, 26.2], [4.87, 6.06, 48.92], [0.14, 7.51, 47.77], [4.2, 6.53, 46.6], [1.53, 6.52, 46.71], [2.87, 7.47, 45.49], [4.23, 0.84, 44.35], [5.13, 5.86, 44.29], [0.18, 7.47, 43.17], [4.15, 6.57, 42.05], [1.47, 6.57, 41.95], [2.86, 7.47, 40.83], [4.25, 0.82, 39.71], [5.14, 5.86, 39.6], [0.18, 7.47, 38.49], [4.15, 6.57, 37.37], [1.47, 6.57, 37.27], [2.86, 7.47, 36.15], [4.25, 0.82, 35.03], [5.14, 5.86, 34.92], [0.18, 7.47, 33.81], [4.15, 6.57, 32.69], [1.47, 6.57, 32.59], [2.86, 7.48, 31.48], [4.22, 0.85, 30.34], [5.12, 5.87, 30.29], [0.19, 7.49, 29.18], [4.19, 6.59, 28.06], [1.49, 6.55, 28.04], [2.85, 7.42, 26.87], [4.29, 0.67, 25.68]], "relaxed_positions_A": [[1.68, 3.75, 7.08], [3.67, 7.53, 7.08], [2.67, 1.84, 8.03], [2.68, 5.62, 8.03], [5.14, 7.52, 8.17], [0.21, 3.74, 8.17], [0.04, 1.84, 8.05], [5.31, 5.63, 8.05], [3.91, 3.7, 9.18], [1.44, 7.48, 9.19], [4.16, 0.0, 9.68], [1.19, 3.78, 9.68], [5.34, 5.63, 10.79], [0.01, 1.85, 10.79], [2.68, 3.74, 10.76], [2.67, 7.52, 10.77], [2.75, 5.63, 10.76], [2.6, 1.85, 10.76], [1.22, 7.45, 11.98], [4.13, 3.67, 11.98], [1.47, 3.82, 12.25], [3.88, 0.04, 12.25], [2.67, 1.86, 13.44], [2.67, 5.64, 13.44], [5.35, 7.53, 13.44], [5.35, 3.75, 13.44], [0.15, 1.86, 13.44], [5.2, 5.64, 13.44], [3.94, 3.65, 14.7], [1.41, 7.43, 14.7], [4.09, 0.08, 14.85], [1.26, 3.86, 14.85], [5.35, 5.65, 16.11], [5.35, 1.87, 16.11], [2.67, 3.76, 16.11], [2.67, 7.54, 16.11], [2.83, 5.65, 16.11], [2.52, 1.87, 16.11], [1.26, 7.43, 17.37], [4.09, 3.65, 17.37], [1.41, 3.87, 17.52], [3.94, 0.09, 17.52], [2.67, 1.88, 18.78], [2.67, 5.65, 18.78], [5.35, 7.54, 18.78], [5.35, 3.76, 18.78], [0.15, 1.88, 18.78], [5.2, 5.65, 18.78], [3.93, 3.64, 20.04], [1.42, 7.51, 20.04], [4.09, 0.1, 20.22], [1.26, 3.81, 20.21], [0.01, 5.68, 21.42], [0.01, 1.88, 21.45], [2.68, 3.8, 21.45], [2.68, 7.52, 21.47], [2.77, 5.66, 21.31], [2.62, 1.87, 21.56], [1.26, 7.33, 22.73], [4.12, 3.93, 22.71], [1.4, 3.95, 22.92], [3.99, 7.4, 22.98], [2.64, 1.89, 24.11], [2.7, 5.66, 24.02], [0.09, 0.05, 24.32], [5.29, 3.71, 24.17], [0.09, 1.87, 23.79], [0.1, 5.64, 24.76], [3.78, 3.48, 25.26], [1.63, 0.24, 25.31], [1.26, 1.04, 48.93], [1.88, 2.5, 47.78], [0.59, 1.52, 46.61], [3.28, 1.5, 46.72], [4.61, 2.45, 45.5], [0.62, 3.38, 44.36], [1.53, 0.85, 44.3], [1.93, 2.46, 43.18], [0.54, 1.55, 42.06], [3.21, 1.55, 41.96], [4.6, 2.46, 40.84], [0.64, 3.36, 39.72], [1.53, 0.84, 39.62], [1.93, 2.46, 38.5], [0.54, 1.55, 37.38], [3.21, 1.55, 37.28], [4.6, 2.46, 36.16], [0.64, 3.36, 35.04], [1.53, 0.84, 34.94], [1.93, 2.46, 33.82], [0.54, 1.55, 32.7], [3.21, 1.55, 32.6], [4.59, 2.47, 31.48], [0.61, 3.38, 30.36], [1.53, 0.88, 30.29], [1.9, 2.47, 29.15], [0.53, 1.53, 28.04], [3.17, 1.63, 27.84], [4.64, 2.47, 26.77], [0.9, 3.28, 25.76], [3.04, 3.56, 48.93], [3.66, 5.02, 47.78], [2.37, 4.04, 46.61], [5.06, 4.02, 46.72], [1.05, 4.97, 45.5], [2.41, 5.9, 44.36], [3.31, 3.37, 44.3], [3.71, 4.98, 43.18], [2.32, 4.07, 42.06], [5.0, 4.07, 41.96], [1.04, 4.98, 40.84], [2.43, 5.88, 39.72], [3.32, 3.36, 39.62], [3.71, 4.98, 38.5], [2.32, 4.07, 37.38], [5.0, 4.07, 37.28], [1.04, 4.98, 36.16], [2.43, 5.88, 35.04], [3.32, 3.36, 34.94], [3.71, 4.98, 33.82], [2.32, 4.07, 32.7], [5.0, 4.07, 32.6], [1.03, 4.98, 31.49], [2.42, 5.9, 30.38], [3.28, 3.38, 30.27], [3.69, 4.98, 29.16], [2.27, 4.08, 28.07], [4.94, 4.08, 27.87], [1.04, 4.98, 26.82], [2.8, 5.63, 26.23], [4.83, 6.08, 48.93], [0.1, 7.54, 47.78], [4.16, 6.56, 46.61], [1.5, 6.54, 46.72], [2.83, 7.49, 45.5], [4.19, 0.86, 44.36], [5.1, 5.89, 44.3], [0.14, 7.5, 43.18], [4.11, 6.59, 42.06], [1.43, 6.59, 41.96], [2.82, 7.5, 40.84], [4.21, 0.84, 39.72], [5.1, 5.88, 39.62], [0.14, 7.5, 38.5], [4.11, 6.59, 37.38], [1.43, 6.59, 37.28], [2.82, 7.5, 36.16], [4.21, 0.84, 35.04], [5.1, 5.88, 34.94], [0.14, 7.5, 33.82], [4.11, 6.59, 32.7], [1.43, 6.59, 32.6], [2.82, 7.51, 31.49], [4.18, 0.88, 30.36], [5.07, 5.89, 30.29], [0.15, 7.51, 29.19], [4.13, 6.62, 28.1], [1.42, 6.57, 28.0], [2.82, 7.45, 26.9], [4.28, 0.68, 25.72]], "largest_force_eV_per_A": 0.072}, "notes_on_the_results": {"warnings": ["LaAlO₃'s bare levels, and so the dipole, are those of its partly filled plane, and may be far from a real surface's. So may the line-up, where the crystals hardly bond.", "Alone, the slab of PtO₂ has states deep in its gap, as a face that isn't fully reconstructed does. Its bare levels, the dipole and the work may therefore be far from a real surface's, and so may the line-up where the crystals hardly bond.", "The joined cell has next to no gap in r²SCAN, so the offsets depend on how the states there are filled."]}, "run_times": ["structure search with the learned potential PET-MAD and D3 (160 atoms): 612 s on 16 vCPUs (AMD EPYC).", "r²SCAN+rVV10 potentials and edges of a bulk crystal in our DFT code, 2 runs (6 to 10 atoms): 5 to 9 s each on 16 vCPUs (AMD EPYC, Intel Xeon).", "HSE06 band edges of a bulk crystal in our DFT code, 2 runs (6 to 10 atoms): 6 s each on 16 vCPUs (AMD EPYC).", "r²SCAN+rVV10 relaxation of a slab in our DFT code, 7 runs (70 to 160 atoms): 74 to 1,536 s each on 16 vCPUs (Intel Xeon).", "r²SCAN+rVV10 single point of a slab in our DFT code, 7 runs (70 to 160 atoms): 42 to 582 s each on 16 vCPUs (Intel Xeon)."]}